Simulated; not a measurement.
{"reaction": "Sc(MeCp)3 + HCl → Sc(MeCp)2Cl + MeCpH", "what": "Protolysis in the gas: the Cl of HCl takes the place of MeCp on Sc, and that leaves with its H.", "abbreviations": {"MeCpH": "1-methylcyclopentadiene, C6H8", "MeCp": "methylcyclopentadienyl, C6H7"}, "about": "One reaction of two uncharged molecules in the gas. The first is a precursor for atomic layer or chemical vapour deposition, a fragment of one or the product of its earlier exchanges, and the other a co-reactant, etchant, by-product or radical that it may meet. Such reactions run where doses overlap, and are only analogues of those on a surface. The reaction was listed by rule, so the same pair may react faster in another way, and its molecules may never have been made. Each is taken as a monomer, though some, such as BH3 and many of Al's, dimerise. Formulas show which atoms are joined, and no multiple bonds.", "method": {"program": "PySCF 2.15.1, in Gaussian basis sets with density fitting. Elements beyond Kr have scalar-relativistic core potentials, and lighter ones no relativity.", "search": "The learned potential OrbMol-v2 searched each molecule's shapes, conformers and spins. It sought the path from random guesses with the bonds half made, and by drawing the free molecules together, and followed each saddle down on both sides. Isomers of one complex are taken to interconvert freely.", "structures": "The lowest few forms of each molecule and the lowest path's saddles were relaxed in ωB97X-D3(BJ), in def2-TZVP with def2-SVP on C and H. So were that path's intermediates, and the reactants' complex and the deepest one where the potential binds them by over 34 kJ/mol, in one whole spin. That functional also gave the harmonic vibrations (by finite differences), the dipoles, the Mayer bond orders and the Hirshfeld charges, whose free atoms are spherical, spin-restricted Hartree–Fock ones.", "energies": "Single points on those structures in def2-TZVPD, with no counterpoise correction. ωB97M-V is the main method, and each molecule has the spin that is lowest in it. Open shells are unrestricted, and so is a singlet saddle, pair's complex or molecule with a partly filled d shell, where ωB97X-D3(BJ) finds that lower. Those states were tested for stability only in that functional, from which the others start. The d⁰ molecules of Cr, Ru and Os were tested too, unless a doubt says otherwise, but are taken as open shells only where all four functionals prefer that by 8 kJ/mol or more, since exact exchange favours it. Other singlet molecules are restricted and untested. r²SCAN has no exact exchange, and usually puts barriers too low. Spin–orbit coupling is left out, but for the levels of free O, OH and halogen atoms, which are from separate first-order PBE0 runs in our DFT code.", "thermal_terms": "Ideal gases at 1 bar, of rigid rotors with unscaled harmonic vibrations, each in one conformer. The entropy of modes under about 100 cm⁻¹ is damped by Grimme's formula. All the methods share these terms.", "rates": "Transition-state theory from the free reactants over each saddle, with Eckart's tunnelling. That is in series with their meeting, as hard spheres 5 Å across, and with the products' parting, by detailed balance with such a meeting (or for a single product, with its falling apart at kT/h). They're forward rates, in the limit of high pressure, with any complex in a steady state. An error of 10 kJ/mol changes one eightfold at 300 °C. The shared entropies' error can be tenfold too, and isn't in the spread."}, "known_errors": ["Against measurements on small molecules, ωB97M-V missed three of our five marks. Its reaction enthalpies are off by 7 kJ/mol on average (8%) in 27 cases with no transition metal, which passed, and by 20 (24%) in 14 with one, which missed. Its 16 rates of abstraction are off threefold on average, which passed. Its 12 other rates are off twentyfold, and their changes between like cases by 106%, which missed. The worst are its only two of transition metals: Ti(NMe2)4 with NH3 is ten million times too slow, for no known reason, and Fe(CO)4 with H2, which changes spin, 20,000 times too fast. Its 20 activation energies are off by 7 kJ/mol (42%), which missed. In that order CCSD(T), which lacks that Ti case, is off by 6%, 16%, elevenfold, eightfold and 21%. Four more cases have no calculated rate. Nearly all the rates are of silanes and germanes, and none is of Mo, W, Ru, Rh or Ir, nor of an exchange between centres, a silylation, an addition to an oxo or a transfer of O.", "In 47 random cases with a rate, most of them small, a separate search from other random starts gave one over ten times higher in 1 (2%), by 300,000 times, and over ten times lower in 2.", "DFT refines only the potential's lowest saddle for a stage, unless that fails. "], "molecules": {"Sc(MeCp)3": {"spin": "singlet", "reacting_bonds": ["Sc–C 2.50 Å, order 0.35; summed over that group's 5 donor atoms, 1.63"], "charges_e": ["Sc +0.42"], "dipole_D": 0.89, "symmetry_number": 3}, "HCl": {"spin": "singlet", "reacting_bonds": ["H–Cl 1.28 Å, order 0.99"], "dipole_D": 1.26, "symmetry_number": 1}, "Sc(MeCp)2Cl": {"spin": "singlet", "reacting_bonds": ["Sc–Cl 2.37 Å, order 0.97"], "charges_e": ["Sc +0.43"], "dipole_D": 2.97, "symmetry_number": 1}, "MeCpH": {"spin": "singlet", "reacting_bonds": ["H–C 1.11 Å, order 0.92"], "dipole_D": 0.74, "symmetry_number": 1}}, "reaction_enthalpy_at_298_K_kJ_mol": {"ωB97M-V": -104.3, "PW6B95-D3(BJ)": -91.0, "PBE0-D3(BJ)": -106.2, "r²SCAN-D4": -106.7, "range": "15.7 kJ/mol, 15% of their mean size", "signs": "agree"}, "of_which_zero_point_kJ_mol": 8.9, "reaction_entropy_at_298_K_J_mol_K": 57.9, "ωB97M-V_reaction_free_energy_at_1_bar_kJ_mol": {"100 °C": -126.3, "200 °C": -132.5, "300 °C": -138.6, "400 °C": -144.6}, "paths": [{"whole_spin": "singlet", "tries": 232, "path": "The lowest that one search found. A lower one may exist.", "another_search": "Those tries were in two searches, of which the other gave a path that DFT didn't confirm whole.", "stages": [{"saddle_between": "the reactants' complex and the products' complex, by descents on the potential, whose saddle is like this one", "imaginary_mode_cm-1": "68i", "enthalpy_over_the_free_reactants_at_298_K_kJ_mol": {"ωB97M-V": 5.5, "PW6B95-D3(BJ)": 6.0, "PBE0-D3(BJ)": -7.6, "r²SCAN-D4": -10.5, "range": "16.5 kJ/mol, of values near zero", "signs": "differ"}, "of_which_zero_point_kJ_mol": 1.1, "entropy_at_298_K_J_mol_K": -144.1, "parting": ["Sc–C 2.51 Å, order 0.41; summed over that group's 5 donor atoms, 0.82", "H–Cl 1.35 Å, order 0.74"], "forming": ["Sc–Cl 2.91 Å, order 0.39", "H–C 1.86 Å, order 0.14"], "charge_on_the_first_reactants_atoms_e": -0.06, "structure_Å": "Sc 0.00 0.00 0.00; C 3.01 -0.53 1.74; H 3.88 -1.21 1.69; H 2.28 -0.99 2.43; H 3.35 0.40 2.20; C 2.44 -0.29 0.37; C 2.24 0.96 -0.26; H 2.47 1.93 0.18; C 1.71 0.74 -1.56; H 1.44 1.51 -2.28; C 1.61 -0.66 -1.75; H 1.23 -1.16 -2.64; C 2.05 -1.29 -0.56; H 2.09 -2.37 -0.39; C 0.92 2.13 2.73; H 1.16 1.26 3.37; H 1.85 2.47 2.26; H 0.57 2.93 3.40; C -0.14 1.80 1.72; C -0.33 2.42 0.45; H 0.33 3.16 0.00; C -1.52 1.93 -0.12; H -1.93 2.21 -1.09; C -2.08 0.98 0.78; H -2.99 0.40 0.63; C -1.23 0.92 1.92; H -1.39 0.31 2.80; C -4.15 -2.31 1.51; H -4.68 -1.44 1.08; H -4.25 -2.25 2.60; H -4.70 -3.21 1.17; C -2.71 -2.35 1.10; C -1.60 -2.13 1.92; H -1.64 -1.92 2.99; C -0.41 -2.21 1.13; H 0.61 -2.29 1.53; C -0.81 -2.55 -0.19; H -0.15 -2.84 -1.02; C -2.22 -2.60 -0.22; H -2.83 -2.94 -1.06; Cl -1.63 -0.32 -2.39; H -1.95 -1.22 -1.44"}], "lowest_complexes_found": [{"what": "the products' complex", "enthalpy_over_the_free_reactants_at_298_K_kJ_mol": {"ωB97M-V": -152.3, "PW6B95-D3(BJ)": -142.2, "PBE0-D3(BJ)": -149.7, "r²SCAN-D4": -151.1, "range": "10.1 kJ/mol, 7% of their mean size", "signs": "agree"}, "entropy_at_298_K_J_mol_K": -131.2, "parting": ["Sc–C 2.90 Å, order 0.17; summed over that group's 5 donor atoms, 0.30", "H–Cl 2.88 Å, order 0.00"], "forming": ["Sc–Cl 2.40 Å, order 0.93", "H–C 1.10 Å, order 0.90"], "charge_on_the_first_reactants_atoms_e": 0.25}]}], "rates": {"caution": "Some of these results are doubtful; see the notes after them.", "°C": [100, 200, 300, 400], "log10_rate_constant_cm3_per_molecule_and_s": {"ωB97M-V": [-14.7, -14.4, -14.2, -14.1], "PW6B95-D3(BJ)": [-14.8, -14.5, -14.3, -14.1], "PBE0-D3(BJ)": [-12.9, -13.0, -13.0, -13.0], "r²SCAN-D4": [-12.5, -12.7, -12.8, -12.8], "range": [2.3, 1.8, 1.5, 1.3]}, "ωB97M-V_log10_chance_per_collision": [-5.3, -5.1, -4.9, -4.8], "ωB97M-V_limited_at_300_°C_by": "a saddle", "ωB97M-V_tunnelling_factor_at_the_highest_saddle": [1.0, 1.0, 1.0, 1.0], "notes_on_the_results": {"caution": ["The other search's path has no rate, and may lie lower, so the real rate may be far higher than the one given."]}}, "doubts": ["Some of these results are doubtful; see the notes after them."], "notes_on_the_results": {"doubts": ["DFT didn't confirm the potential's lowest saddle for a stage of the singlet path, so the one given is from its next, which was up to 39 kJ/mol higher.", "The other search's path has no rate, and may lie lower, so the real rate may be far higher than the one given."]}, "run_times": ["search over shapes, conformers and spins, with the learned potential OrbMol-v2, 2 runs (28 to 40 atoms): 228 to 339 s each on 16 vCPUs (AMD EPYC).", "ωB97X-D3(BJ) relaxations and vibrations, and single points in four functionals, in PySCF, 2 runs (28 to 40 atoms): 4,532 to 10,749 s each on 16 vCPUs (AMD EPYC).", "search over shapes, conformers and spins, with the learned potential OrbMol-v2, 2 runs (2 to 14 atoms): 10 to 27 s each on 4 vCPUs (AMD EPYC).", "ωB97X-D3(BJ) relaxations and vibrations, and single points in four functionals, in PySCF, 2 runs (2 to 14 atoms): 8 to 354 s each on 4 vCPUs (AMD EPYC).", "search for a reaction's path, with the learned potential OrbMol-v2, 2 runs (42 atoms): 4,389 to 7,851 s each on 16 vCPUs (AMD EPYC).", "ωB97X-D3(BJ) saddle search and vibrations, and single points in four functionals, in PySCF (42 atoms): 18,043 s on 32 vCPUs (Intel Xeon).", "ωB97X-D3(BJ) relaxation of a complex, its vibrations, and single points in four functionals, in PySCF, 2 runs (42 atoms): 6,529 to 15,810 s each on 32 vCPUs (AMD EPYC, Intel Xeon).", "a saddle search in PySCF, with no result as it passed its time limit: 60,004 s on 32 vCPUs (AMD EPYC).", "a saddle search in PySCF, with no result as it passed its time limit: 60,004 s on 60 vCPUs (Intel Xeon)."]}